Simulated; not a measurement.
{"material": "Cmcm CaAg(010) on Pnma AgTe(010)", "family": "metals on semiconductors and insulators", "design": {"substrate": "AgTe", "film": "CaAg", "fit": 1}, "method": "Our DFT code. r²SCAN+rVV10 with PAW at 480 eV and a dipole correction, on two stoichiometric slabs that meet at one interface, in vacuum. A metal's slab is about 12 Å thick, and another's about 18 to 22 Å, or less in the densest crystals. The learned potential PET-MAD, with D3, thins the strained film, relaxes each slab's far face, and searches the placings of a few stored endings. It moves a magnetic metal, and some other magnets, only as a whole, and those thin as a usual metal does. For up to three pairs of endings, DFT then relaxes up to 6 Å on each side of the interface, with the rest of the film rigid, and the same atoms of each slab alone. The values are those of the pair with the highest work of separation less the cost of its two cuts, which is the potential's less what the bare slabs gain in DFT. Band edges are the unstrained bulk crystals' in HSE06, plus spin–orbit shifts from r²SCAN in VASP where an element is as heavy as Cu (in a magnet, only with Se, Br, Te or I). They are lined up by the atoms' potentials in each slab's middle, and followed to the interface along any field there. Where a metal's carriers enter r²SCAN's own bands, they are read just behind the relaxed atoms. The crystals were relaxed once beforehand in VASP's r²SCAN+rVV10, and PET-MAD ranked their faces.", "check_against_measurements": {"summary": "The barriers were compared with published measurements on 249 pairs, whatever face was measured and with a pair's two barriers related by its measured gap, and were 0.45 eV off for electrons and 0.53 for holes (root mean square), with the largest misses on wide gaps. Their differences between two substrates under one metal beat predicting none, though for electrons only narrowly without the gaps of over 5 eV, but those between two metals on one substrate didn't: they were 0.44 eV off against 0.38, though 70% of those measured at 0.2 eV or more had the right sign. The works were compared with those of 62 pairs, mostly from liquid drops on ceramics or glass and then raised by 28% (the median by which the solid metals' calculated surface energies exceed their liquids' measured surface tensions), and were 0.76 J/m² too high on average, most of all on nitrides, SiC and diamond, and their differences were worse than predicting none (1.04 against 0.54 J/m²). The dipole is unchecked. Where two metals' barriers were calculated to differ by 0.65 eV or more, the measured difference was typically a third of that, so a ranking of metals is the calculation's, and may not hold in real contacts. The 25 electron barriers that were calculated at 0.6 eV or less, with 1.5 eV or more for holes, were 0.5 eV too low on average. About a fifth of the library was added after this comparison: most of its magnets, ordered alloys and semimetals, every crystal of over 24 atoms, and those with Pr, Nd or a noble gas. Eleven electron barriers with those metals, seven of them Cr's, were then 0.77 eV off, or 0.43 without Cr on BN, which was 2.2 eV too low. Three more were stopped unfinished.", "properties": {"electron barrier": {"bar": "missed, with an error in a change of substrate of 0.63 eV, against a bar of 0.40 and 1.31 for predicting no change", "least_change_taken_as_resolved": "0.65 eV"}, "hole barrier": {"bar": "missed, with an error in a change of substrate of 0.80 eV, against a bar of 0.40 and 1.71 for predicting no change", "least_change_taken_as_resolved": "0.8 eV"}}, "failed": {"a barrier's change between two metals on one substrate": "an error of 0.44 eV, against a bar of 0.40 and 0.38 for predicting no change", "work of separation": "an error in a change of 1.04 J/m², against a bar of 0.45 and 0.54 for predicting no change"}}, "known_limit": "Against measurements of liquid metals on crystals with a gap, this method's works of separation did worse than predicting no change. They are those of ideal, clean faces, and can be many times the measured ones, above all on diamond, SiC and nitrides.", "no_result": "The band edges of bulk AgTe couldn't be calculated, so no DFT was run on the interface. The electrons did not reach self-consistency.", "run_times": ["r²SCAN+rVV10 potentials and edges of a bulk crystal in our DFT code (32 atoms): 20 s on 16 vCPUs (AMD EPYC).", "HSE06 band edges of a bulk crystal in our DFT code (32 atoms): 47 s on 60 vCPUs (Intel Xeon).", "a step, with no result, 2 runs: 344 to 2,082 s each on 16 vCPUs (AMD EPYC, Intel Xeon)."]}